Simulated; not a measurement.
{"material": "Pm-3m RbAu(110) on Pm-3m SrZrO₃(110)", "family": "junctions of semiconductors and insulators", "design": {"substrate": "SrZrO3 Pm-3m", "film": "RbAu", "fit": 1}, "method": "One abrupt interface between two stoichiometric slabs in vacuum, at 0 K, with the film strained to the substrate. Indices are on the axes of each space group's standard setting. Each crystal was relaxed beforehand in r²SCAN+rVV10 in VASP. The learned potential PET-MAD ranked its faces and endings, and with D3 chose the arrangement, and but for magnetic metals and some other magnets set the film's thinning and inner displacements and each slab's far face, which DFT holds as they are. r²SCAN+rVV10 in our DFT code (PAW, 480 eV, dipole correction) relaxed up to 6 Å on each side of the interface, and the same atoms of each slab alone, for up to three pairs of endings. The values are those of the pair with the highest work of separation less the cost of its two cuts, which is the potential's less what the bare slabs gain in DFT. Band edges are those of the unstrained bulk crystals in HSE06, plus any spin–orbit shift from r²SCAN in VASP, lined up by the atoms' potentials in each slab's middle, and followed to the interface along any field there.", "check_against_measurements": {"summary": "The valence offsets were compared with published measurements on 103 pairs, whatever face was measured, and the conduction offsets on 40, many of them derived from measured gaps. They were 0.91 and 0.93 eV off (root mean square). Half of the valence offsets were within 0.38 eV, but 19 missed by over 1 eV, and the worst by 3.9 eV. Sorted afterwards, those with a face that is said to be made neutral by a partly filled plane, or with a warning of a field, did no better than predicting no change, and those with a gap of over 6 eV were about 1.2 eV off. The work and the dipole are unchecked. About a fifth of the library was added after this comparison: most of its magnets, ordered alloys and semimetals, every crystal of over 24 atoms, and those with Pr, Nd or a noble gas.", "properties": {"valence offset": {"bar": "missed, with a mean error in a change of 0.92 eV, against a bar of 0.35 and 1.76 for predicting no change", "least_change_taken_as_resolved": "0.95 eV"}, "conduction offset": {"bar": "missed, with a mean error in a change of 0.70 eV, against a bar of 0.35 and 1.42 for predicting no change", "least_change_taken_as_resolved": "0.95 eV"}}}, "warnings": ["Nothing tests how far the two crystals would react in time, or whether this interface could be grown. Other faces, endings or oxygen contents can give very different values."], "caution": "Some of these results are doubtful; see the notes after them.", "substrate": {"formula": "SrZrO3", "space_group": "Pm-3m", "lattice_lengths_A": [4.14, 4.14, 4.14], "face": "(110)", "cells_in_the_ending": 1, "outer_planes_before_relaxing": "O, SrZrO at 1.5 Å, O₂ at 2.9 Å (the cut goes through a plane of O₂, and leaves it partly filled, with O)", "on_the_relaxed_bare_face": "each element's outermost atom lies at a depth of 0.0 Å for O, 0.9 Å for Sr and 0.9 Å for Zr", "hse06_gap_eV": 4.85, "r2scan_rvv10_gap_without_spin_orbit_coupling_eV": 3.9, "spin_orbit_coupling_included": true, "bare_ionisation_energy_eV": 7.04, "bare_electron_affinity_eV": 2.19}, "film": {"formula": "RbAu", "space_group": "Pm-3m", "lattice_lengths_A": [4.047, 4.047, 4.047], "face": "(110)", "cells_in_the_ending": 1, "outer_planes_before_relaxing": "RbAu, RbAu at 2.9 Å", "on_the_relaxed_bare_face": "each element's outermost atom lies at a depth of 0.0 Å for Rb and 0.2 Å for Au", "note": "The lattice lengths are the unstrained crystal's, and the bare levels the strained film's.", "hse06_gap_eV": 0.18, "r2scan_rvv10_gap_without_spin_orbit_coupling_eV": 0.38, "spin_orbit_coupling_included": true, "bare_ionisation_energy_eV": 2.9, "bare_electron_affinity_eV": 2.72}, "fit": "1 cell of RbAu(110) on 1 of SrZrO₃(110), with [001] along [001], in 24.2 Å² and 51 atoms; the film is strained by +2.3% and +2.3% in the plane and −1.1% along its normal", "values": {"valence_offset_eV": 2.98, "conduction_offset_eV": -1.69, "work_of_separation_J_per_m2": 0.97, "shortest_distance_across_A": 2.87, "interface_dipole_eV": -1.16, "alignment": "straddling (type I), with the lower conduction edge in RbAu and the higher valence edge in RbAu"}, "standard_errors": {}, "definitions": {"valence_offset_eV": "The film's valence edge less the substrate's.", "conduction_offset_eV": "The film's conduction edge less the substrate's.", "work_of_separation_J_per_m2": "The energy to part the interface into two relaxed slabs, with the film still strained.", "shortest_distance_across_A": "The shortest distance between an atom of the substrate and one of the film.", "interface_dipole_eV": "How far joining raises the film's levels against the substrate's, from where a common vacuum level puts them."}, "search": ["the learned potential PET-MAD, with D3's dispersion, relaxed 32 placings, and has a work of separation of 1.01 J/m² for this one", "SrZrO₃ ends, before relaxing and in one cell of its face, in O, SrZrO at 1.5 Å, O₂ at 2.9 Å (the cut goes through a plane of O₂, and leaves it partly filled, with O)", "RbAu ends, before relaxing and in one cell of its face, in RbAu, RbAu at 2.9 Å"], "other_endings": [], "bonding": "shortest distance across 2.87 Å (Rb–O, the film's atom first); contacts within 1.17 times their covalent radii and 0.7 Å of both atoms' shortest: Rb–O 12.4 per nm² at 2.87–3.28 Å, Au–Zr 4.1 per nm² at 3.10 Å, Rb–Sr 4.1 per nm² at 3.48 Å, Au–Sr 8.3 per nm² at 3.54 Å", "structure": {"cell_A": [[4.14, 0.0, 0.0], [0.0, 5.855, 0.0], [0.0, 0.0, 56.0]], "symbols": "O Sr Zr O O O Sr Zr O O O Sr Zr O O O Sr Zr O O O Sr Zr O O O Sr Zr O O O Sr Zr O O Rb Au Rb Au Rb Au Rb Au Rb Au Rb Au Rb Au Rb Au", "substrate_atoms": 35, "positions_from_the_learned_potential_A": [[2.07, 4.83, 7.5], [0.0, 0.12, 8.36], [2.07, 3.13, 8.42], [0.0, 2.68, 8.21], [2.07, 1.16, 9.57], [2.07, 4.01, 10.18], [4.14, 3.08, 11.46], [2.07, 0.03, 11.25], [0.0, 5.76, 11.29], [2.07, 4.39, 12.77], [2.07, 1.46, 12.77], [0.0, 0.0, 14.23], [2.07, 2.93, 14.23], [0.0, 2.93, 14.23], [2.07, 1.46, 15.7], [2.07, 4.39, 15.7], [0.0, 2.93, 17.16], [2.07, 0.0, 17.16], [0.0, 0.0, 17.16], [2.07, 4.39, 18.62], [2.07, 1.46, 18.62], [0.0, 0.0, 20.09], [2.07, 2.93, 20.09], [0.0, 2.93, 20.09], [2.07, 1.46, 21.55], [2.07, 4.39, 21.55], [4.14, 3.07, 22.92], [2.07, 0.01, 23.05], [4.14, 5.79, 23.04], [2.07, 4.03, 24.15], [2.07, 1.13, 24.75], [4.14, 0.18, 25.9], [2.07, 3.07, 25.89], [4.14, 2.77, 25.86], [2.07, 4.71, 26.92], [0.0, 1.45, 48.5], [2.07, 4.39, 48.33], [0.0, 4.38, 45.61], [2.07, 1.45, 45.68], [0.0, 1.45, 42.83], [2.07, 4.38, 42.83], [0.0, 4.38, 40.0], [2.07, 1.45, 40.0], [0.0, 1.45, 37.17], [2.07, 4.38, 37.17], [0.0, 4.38, 34.34], [2.07, 1.45, 34.34], [4.14, 1.46, 31.47], [2.07, 4.41, 31.65], [4.14, 4.24, 28.86], [2.07, 1.45, 28.44]], "relaxed_positions_A": [[2.07, 4.83, 7.5], [0.0, 0.12, 8.36], [2.07, 3.13, 8.42], [0.0, 2.68, 8.21], [2.07, 1.16, 9.57], [2.07, 4.01, 10.18], [4.14, 3.08, 11.46], [2.07, 0.03, 11.25], [0.0, 5.76, 11.29], [2.07, 4.39, 12.77], [2.07, 1.46, 12.77], [0.0, 0.0, 14.23], [2.07, 2.93, 14.23], [0.0, 2.93, 14.23], [2.07, 1.46, 15.7], [2.07, 4.39, 15.7], [0.0, 2.93, 17.16], [2.07, 0.0, 17.16], [0.0, 0.0, 17.16], [2.07, 4.39, 18.62], [2.07, 1.46, 18.62], [0.0, 0.0, 20.09], [2.07, 2.93, 20.09], [0.0, 2.93, 20.09], [2.07, 1.46, 21.55], [2.07, 4.39, 21.55], [4.14, 3.05, 22.92], [2.07, 0.02, 23.04], [4.14, 5.81, 23.04], [2.07, 4.03, 24.15], [2.07, 1.14, 24.75], [4.14, 0.17, 25.9], [2.07, 3.07, 25.89], [4.14, 2.74, 25.91], [2.07, 4.71, 26.93], [-0.0, 1.47, 48.5], [2.06, 4.4, 48.33], [-0.0, 4.39, 45.61], [2.07, 1.47, 45.68], [-0.0, 1.46, 42.83], [2.07, 4.39, 42.83], [-0.0, 4.39, 40.0], [2.07, 1.46, 40.0], [-0.0, 1.46, 37.17], [2.07, 4.39, 37.17], [-0.0, 4.39, 34.34], [2.07, 1.46, 34.34], [4.14, 1.46, 31.48], [2.07, 4.43, 31.63], [4.14, 4.19, 28.86], [2.07, 1.39, 28.49]], "largest_force_eV_per_A": 0.047}, "notes_on_the_results": {"warnings": ["SrZrO₃'s bare levels, and so the dipole, are those of its partly filled plane, and may be far from a real surface's. So may the line-up, where the crystals hardly bond."]}, "run_times": ["structure search with the learned potential PET-MAD and D3 (51 atoms): 123 s on 16 vCPUs (AMD EPYC).", "r²SCAN+rVV10 potentials and edges of a bulk crystal in our DFT code, 2 runs (2 to 5 atoms): 3 to 4 s each on 16 vCPUs (AMD EPYC).", "HSE06 band edges of a bulk crystal in our DFT code, 2 runs (2 to 5 atoms): 4 to 7 s each on 16 vCPUs (AMD EPYC).", "r²SCAN+rVV10 relaxation of a slab in our DFT code, 3 runs (16 to 51 atoms): 14 to 164 s each on 16 vCPUs (AMD EPYC).", "r²SCAN+rVV10 single point of a slab in our DFT code, 3 runs (16 to 51 atoms): 19 to 79 s each on 16 vCPUs (AMD EPYC, Intel Xeon)."]}